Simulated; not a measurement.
{"series": "Adsorption of aniline on H-ended Ge", "what_changes": "the face", "about": "These values are gathered from the members' own records, and the series may have further members that aren't given here. A pair of members is compared in the methods that have both. The methods disagree on it if two put it in opposite orders, each by more than any stated margin, and it's otherwise too close to tell if one is within that margin. Signs are counted likewise. A percentage is null where the mean size is within the margin. Agreement between methods doesn't show that they're right.", "quantities": [{"quantity": "adsorption energy, in eV", "methods_and_checks": ["Plane-wave PAW DFT, with one adsorbate in a periodic slab's cell. A learned potential proposed the poses, r²SCAN+rVV10 relaxed the best, and the other functionals took its lowest structure, which they relaxed again on metals and left as it was elsewhere, so another form may be lower in them. Each value is for the lowest structure found in which the adsorbate stays whole, counted from the clean slab and the free adsorbate, and is negative for binding. A member that reacted in every start, or in effect in its lowest structure, is missing. Reactions weren't searched for and no barrier was calculated, so a member with no remark on a lower product may be only metastable too. Members can also differ in their cell, as each one's coverage shows, and unlike surfaces in their slab's thickness and in how fully they're ended."], "members": [{"member": "Ge(100)-(2×1), with one H on each dimer atom", "note": "0.8 per nm²; no bond to the surface; its class is unchecked against measurements", "r²SCAN+rVV10": -0.39, "rev-vdW-DF2": -0.36, "RPBE-D3": -0.39, "HSE06-D3": -0.5, "ωB97M-V": -0.47}, {"member": "Ge(110), with one H on each top Ge atom", "note": "0.7 per nm²; no bond to the surface; its class is unchecked against measurements", "r²SCAN+rVV10": -0.49, "rev-vdW-DF2": -0.45, "RPBE-D3": -0.48, "HSE06-D3": -0.58, "ωB97M-V": -0.56}, {"member": "Ge(111), with one H on each top Ge atom", "note": "0.8 per nm²; no bond to the surface; its class is unchecked against measurements", "r²SCAN+rVV10": -0.4, "rev-vdW-DF2": -0.39, "RPBE-D3": -0.41, "HSE06-D3": -0.53, "ωB97M-V": -0.47}], "agreement": {"margin": 0.05, "all methods": {"on_each_member's_sign": {"agree": 3, "disagree": 0}, "on_each_pair's_order": {"agree": 1, "disagree": 0, "too_close_to_tell": 2}}, "rev-vdW-DF2 against r²SCAN+rVV10": {"on_each_member's_sign": {"agree": 3, "disagree": 0}, "on_each_pair's_order": {"agree": 2, "disagree": 0, "too_close_to_tell": 1}, "mean_difference": 0.0267, "mean_absolute_difference_as_percent_of_the_mean_size": 6.2, "mean_absolute_difference_in_changes_between_members_as_percent_of_their_mean_size": 30.0}, "RPBE-D3 against r²SCAN+rVV10": {"on_each_member's_sign": {"agree": 3, "disagree": 0}, "on_each_pair's_order": {"agree": 2, "disagree": 0, "too_close_to_tell": 1}, "mean_difference": 0.0, "mean_absolute_difference_as_percent_of_the_mean_size": 1.6, "mean_absolute_difference_in_changes_between_members_as_percent_of_their_mean_size": 20.0}, "HSE06-D3 against r²SCAN+rVV10": {"on_each_member's_sign": {"agree": 3, "disagree": 0}, "on_each_pair's_order": {"agree": 1, "disagree": 0, "too_close_to_tell": 2}, "mean_difference": -0.11, "mean_absolute_difference_as_percent_of_the_mean_size": 25.8, "mean_absolute_difference_in_changes_between_members_as_percent_of_their_mean_size": 40.0}, "ωB97M-V against r²SCAN+rVV10": {"on_each_member's_sign": {"agree": 3, "disagree": 0}, "on_each_pair's_order": {"agree": 2, "disagree": 0, "too_close_to_tell": 1}, "mean_difference": -0.0733, "mean_absolute_difference_as_percent_of_the_mean_size": 17.2, "mean_absolute_difference_in_changes_between_members_as_percent_of_their_mean_size": 10.0}}}]}